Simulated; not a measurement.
{"property": "how strain changes a point defect's energies", "host": "monoclinic ZrO2", "formula": "ZrO2", "defect": "Li on a site of Zr", "symbol": "Li_Zr", "method": "Plane-wave PAW DFT, in a supercell of 144 sites with one k-point away from Γ, Gaussian smearing of 0.01 eV and no symmetry, at 0 K and without vibrations, dispersion or spin–orbit coupling. Each charge starts from its own lowest site, structure and spin, which a search of many sites, rebonded shapes and random moves had found in r²SCAN and HSE06, without strain. HSE06 relaxed the atoms to 0.005 eV/Å without strain, and to 0.01 at each strain of the series. DD-r²SCAN and r²SCAN each moved the atoms again, without strain. Each method has its own lattice and elastic constants, and its cutoff's middle is 510 eV in HSE06, 570 eV in DD-r²SCAN and 570 eV in r²SCAN. DD-r²SCAN is a dielectric-dependent global hybrid on r²SCAN, whose 20.6% of exact exchange is the inverse of r²SCAN's optical permittivity. Each relaxed cell was searched for lower electronic states, with an open shell's net spin held. A strained one starts from the unstrained structure and magnetic order, so another form may come lower under strain. Dipoles come from the stress less the perfect supercell's, averaged over the defect's own symmetry. Charged formation energies have Kumagai and Oba's correction, with r²SCAN's static permittivity and its slope in the strain. Their dipoles take the band edge's own slope, in place of the program's estimated offset.", "known_error": "Against measurements, and as a share of their mean size, HSE06 missed the volumes of 12 dopants in Si, Ge, GaAs and diamond by 20% on average, the pressure shifts of 16 levels in Si, Ge, GaAs and InP by 19%, and the traceless dipoles of 6 defects in Si and diamond by 26%, with every clear sign right. Most of those levels' shifts are largely the band's own. No other host was checked, and so no oxide or nitride.", "definitions": "Strain and stress are positive in tension. The conventional cell's a lies along x and its b in the plane of x and y, and tensors are listed as xx, yy, zz, yz, xz and xy. The elastic dipole is minus the formation energy's slope in the strain, with the atoms' chemical potentials fixed. The relaxation volume is that energy's slope in the pressure, where 1 Å³ is 6.24 meV/GPa. It's the crystal's change of volume at a fixed number of sites. An atom's listed neighbours are only its nearest, and may leave out bonds that are over about a tenth longer. A charged defect's values depend on where its electrons go, and have the Fermi level tied to the valence band's top unless they name the conduction band. Where a strain splits either edge, dipoles and slopes take its mean, while the series takes the highest valence state and the lowest conduction one. Under biaxial strain the crystal is a film on the named plane with a free face, and under uniaxial stress a bar along the named direction with free sides, both by linear elasticity. The values hold only for the printed form and its copies under the host's symmetry. Any form on an unlike site or along an unlike bond wasn't strained, though it can lie close in energy and have slopes of the other sign.", "notes": ["At the charge 0: The search had doubts of its own about this state, such as a rearranged host or a poor fit to a point charge.", "All the methods share a supercell and k-point that needn't have the host's symmetry. Where an unpaired electron has nearly equal orbitals to choose from, that can pick one or turn the dipole."], "host_crystal": {"space_group": "P2_1/c", "a_b_c_Å": {"HSE06": [5.15, 5.197, 5.323], "DD-r²SCAN": [5.135, 5.199, 5.305], "r²SCAN": [5.153, 5.225, 5.33]}, "β_in_HSE06_degrees": 99.6, "volume_per_atom_Å3": {"HSE06": 11.71, "DD-r²SCAN": 11.65, "r²SCAN": 11.8}, "bulk_modulus_GPa": {"HSE06": 203, "DD-r²SCAN": 185, "r²SCAN": 176}, "elastic_constants_in_HSE06_GPa": {"C11": 344, "C12": 177, "C13": 107, "C15": 45, "C22": 393, "C23": 170, "C25": -6, "C33": 293, "C35": 1, "C44": 87, "C46": -10, "C55": 92, "C66": 130}, "band_gap_eV": {"HSE06": 5.3, "DD-r²SCAN": 6.02, "r²SCAN": 4.15}, "gap_under_pressure_meV_per_GPa": {"HSE06": -3.6, "DD-r²SCAN": 1.9, "r²SCAN": 0.8}, "dipole_to_add_per_unit_charge_for_the_conduction_band_in_HSE06_eV": [0.1, 3.7, -3.5, 0.0, -2.1, 0.0]}, "states": [{"charge": 0, "net_spin_μB": 1, "structure_in_HSE06": {"point_group_within_0.04_Å": "1", "in_words": "One Li has 3 O at 1.89 to 1.99 Å, and lies 0.63 Å from a site of Zr, which in the perfect crystal has 7 neighbours at a mean 2.15 Å. One O lies between the sites, with 1 O at 1.30 Å. A site of O, which in the perfect crystal has 3 neighbours at a mean 2.08 Å, is empty, with 2 Zr at 2.21 to 2.29 Å and 1 Li at 2.53 Å from its middle. The host's other largest moves are O by 0.63 Å. The largest moments, in μB, are 0.48 on O and 0.41 on O.", "nearest_atoms_Å": ["Li -0.73 1.46 0.12", "O 0.29 -0.75 0.42", "O 0.28 -0.26 1.63", "O -1.47 2.40 -1.34", "O 1.05 1.97 0.52", "O -1.91 2.44 1.38", "Zr 2.31 -1.82 -0.23", "Zr -0.40 -1.38 -2.59"]}, "Bader_charges_and_volumes_in_HSE06": "Li +0.91 e and 3.3 Å³; O -0.39 e and 12.3 Å³; the perfect host's O -1.36 e and 12.7 Å³; the perfect host's Zr +2.73 e and 9.8 Å³", "elastic_dipole_eV": {"HSE06": [6.9, -1.4, 1.3, -0.2, 1.5, 2.8], "DD-r²SCAN": [7.7, -2.3, 3.3, -0.4, 0.9, 2.9], "r²SCAN": [7.2, -2.8, 2.7, -0.3, 1.0, 2.6]}, "relaxation_volume_Å3": {"HSE06": 2.3, "DD-r²SCAN": 4.3, "r²SCAN": 3.9}, "slopes_of_the_formation_energy": {"meV_per_%_of_biaxial_strain": {"(0 0 1)": {"HSE06": -36, "DD-r²SCAN": -18, "r²SCAN": -13}}, "meV_per_%_of_strain_under_uniaxial_stress": {"[1 0 0]": {"HSE06": -65, "DD-r²SCAN": -81, "r²SCAN": -77}}}}, {"charge": -1, "net_spin_μB": 0, "structure_in_HSE06": {"point_group_within_0.1_Å": "1", "in_words": "One Li has 5 O at 1.94 to 2.32 Å, and lies 0.38 Å from a site of Zr, which in the perfect crystal has 7 neighbours at a mean 2.15 Å. The host's other largest moves are O by 0.78 Å, O by 0.67 Å and O by 0.33 Å.", "nearest_atoms_Å": ["Li 0.00 0.00 0.00", "O 1.68 0.86 0.45", "O -0.80 1.18 -1.42", "O 1.07 -1.77 0.11", "O -1.27 1.25 1.32", "O 0.97 -1.46 1.52", "O 0.34 -1.67 4.34"]}, "Bader_charges_and_volumes_in_HSE06": "Li +0.91 e and 3.2 Å³", "elastic_dipole_eV": {"HSE06": [7.0, -5.6, -2.7, -0.9, 3.3, 3.0], "DD-r²SCAN": [9.0, -6.7, 1.1, -1.1, 2.5, 2.9], "r²SCAN": [8.6, -6.2, 1.1, -1.0, 2.5, 2.9]}, "relaxation_volume_Å3": {"HSE06": 0.2, "DD-r²SCAN": 3.3, "r²SCAN": 3.2}, "relaxation_volume_with_the_Fermi_level_at_the_conduction_band_Å3": {"HSE06": 0.7, "DD-r²SCAN": 3.0, "r²SCAN": 3.1}, "slopes_of_the_formation_energy": {"meV_per_%_of_biaxial_strain": {"(0 0 1)": {"HSE06": -26, "DD-r²SCAN": -2, "r²SCAN": -4}}, "meV_per_%_of_strain_under_uniaxial_stress": {"[1 0 0]": {"HSE06": -79, "DD-r²SCAN": -105, "r²SCAN": -98}}}}, {"charge": -3, "net_spin_μB": 0, "structure_in_HSE06": {"point_group_within_0.1_Å": "1", "in_words": "One Li has 3 O at 1.93 to 2.12 Å, and lies 0.26 Å from a site of Zr, which in the perfect crystal has 7 neighbours at a mean 2.15 Å.", "nearest_atoms_Å": ["Li 0.00 0.00 0.00", "O -1.55 -1.13 -0.26", "O -0.94 1.57 0.82", "O -0.52 0.71 -1.92"]}, "Bader_charges_and_volumes_in_HSE06": "Li +0.91 e and 3.3 Å³", "elastic_dipole_eV": {"HSE06": [13.7, 3.0, -1.8, -0.1, -0.6, -0.2], "DD-r²SCAN": [15.1, 2.0, 1.9, -0.2, -1.0, -0.1], "r²SCAN": [14.1, 1.5, 1.4, -0.2, -0.8, -0.1]}, "relaxation_volume_Å3": {"HSE06": 4.1, "DD-r²SCAN": 6.9, "r²SCAN": 6.4}, "relaxation_volume_with_the_Fermi_level_at_the_conduction_band_Å3": {"HSE06": 5.8, "DD-r²SCAN": 5.9, "r²SCAN": 6.1}, "slopes_of_the_formation_energy": {"meV_per_%_of_biaxial_strain": {"(0 0 1)": {"HSE06": -187, "DD-r²SCAN": -156, "r²SCAN": -145}}, "meV_per_%_of_strain_under_uniaxial_stress": {"[1 0 0]": {"HSE06": -130, "DD-r²SCAN": -148, "r²SCAN": -138}}}}], "levels": [{"transition": "(0/-1)", "above_the_valence_band_eV": {"HSE06": 1.58, "DD-r²SCAN": 1.89, "r²SCAN": 0.83}, "growth_of_its_distance_from_the_valence_band_meV_per_GPa": {"HSE06": -13, "DD-r²SCAN": -6, "r²SCAN": -4}, "growth_of_its_distance_from_the_conduction_band_meV_per_GPa": {"HSE06": 10, "DD-r²SCAN": 8, "r²SCAN": 5}}, {"transition": "(-1/-3)", "above_the_valence_band_eV": {"HSE06": 1.73, "DD-r²SCAN": 2.03, "r²SCAN": 0.89}, "growth_of_its_distance_from_the_valence_band_meV_per_GPa": {"HSE06": 12, "DD-r²SCAN": 11, "r²SCAN": 10}, "growth_of_its_distance_from_the_conduction_band_meV_per_GPa": {"HSE06": -16, "DD-r²SCAN": -9, "r²SCAN": -9}}], "agreement_of_the_methods": "Each of the defect's volumes and slopes has 3 methods. Of the 15 that aren't close to zero, they agree on every sign, and their range is a median 41% of the largest size. They agree on the order of the charges' volumes.", "series_in_HSE06": {"hydrostatic_pressure": {"volume_change_%": [-1.5, 0.0, 1.5], "pressure_GPa": [2.91, 0.0, -3.05], "band_gap_eV": [5.294, 5.296, 5.311], "charge_0": {"change_in_formation_energy_meV": [55, 0, -42], "mean_distance_from_Li_to_its_3_nearest_O_Å": [1.922, 1.928, 1.935]}, "charge_-1": {"change_in_formation_energy_meV": [28, 0, 10], "mean_distance_from_Li_to_its_3_nearest_O_Å": [2.001, 2.008, 2.017]}, "charge_-3": {"change_in_formation_energy_meV": [103, 0, -68], "mean_distance_from_Li_to_its_3_nearest_O_Å": [2.031, 2.017, 2.009]}, "(0/-1)_above_the_valence_band_eV": [1.553, 1.58, 1.632], "(-1/-3)_above_the_valence_band_eV": [1.767, 1.73, 1.691]}, "biaxial_strain_on_(0 0 1)": {"strain_%": [-2.0, -1.0, 0.0, 1.0, 2.0], "stress_GPa": [-8.19, -4.09, 0.0, 3.97, 7.74], "volume_change_per_unit_strain": 1.05, "band_gap_eV": [5.553, 5.396, 5.296, 5.226, 5.17], "rise_of_the_valence_top_beyond_its_mean_slope_meV": [-42, -12, 0, -10, -36], "charge_0": {"change_in_formation_energy_meV": [24, 21, 0, -52, -135], "mean_distance_from_Li_to_its_3_nearest_O_Å": [1.923, 1.926, 1.928, 1.93, 1.933]}, "charge_-1": {"change_in_formation_energy_meV": [22, 17, 0, -39, -103], "mean_distance_from_Li_to_its_3_nearest_O_Å": [1.963, 1.984, 2.008, 2.036, 2.066]}, "charge_-3": {"change_in_formation_energy_meV": [426, 205, 0, -178, -341], "mean_distance_from_Li_to_its_3_nearest_O_Å": [2.002, 2.009, 2.017, 2.021, 2.022]}, "(0/-1)_above_the_valence_band_eV": [1.578, 1.575, 1.58, 1.593, 1.612], "(-1/-3)_above_the_valence_band_eV": [1.932, 1.824, 1.73, 1.66, 1.611], "notes": ["At +2%, the two levels of the charge -1 are in reverse order, so it isn't stable at any Fermi level there."]}, "uniaxial_stress_along_[1 0 0]": {"strain_%": [-1.0, 0.0, 1.0], "stress_GPa": [-2.3, 0.0, 2.43], "volume_change_per_unit_strain": 0.47, "band_gap_eV": [5.296, 5.296, 5.285], "charge_0": {"change_in_formation_energy_meV": [67, 0, -65], "mean_distance_from_Li_to_its_3_nearest_O_Å": [1.923, 1.928, 1.932]}, "charge_-1": {"change_in_formation_energy_meV": [80, 0, -76], "mean_distance_from_Li_to_its_3_nearest_O_Å": [2.007, 2.008, 2.012]}, "charge_-3": {"change_in_formation_energy_meV": [133, 0, -133], "mean_distance_from_Li_to_its_3_nearest_O_Å": [2.024, 2.017, 2.013]}, "(0/-1)_above_the_valence_band_eV": [1.593, 1.58, 1.568], "(-1/-3)_above_the_valence_band_eV": [1.756, 1.73, 1.701]}}, "run_times": ["HSE06 relaxation and search for lower states of the perfect supercell, in the DFT code (144 atoms): 37 s on one H200.", "HSE06 relaxation and search for lower states, in the DFT code, 3 runs (144 atoms): 738 to 1,312 s each on 16 vCPUs (AMD EPYC).", "HSE06 relaxations and searches for lower states under strain of the perfect supercell, in the DFT code, 2 runs (144 atoms): 54 to 107 s each on one H100.", "HSE06 relaxations and searches for lower states under strain of the perfect supercell, in the DFT code (144 atoms): 51 s on one H200.", "HSE06 relaxations and searches for lower states under strain, in the DFT code, 3 runs (144 atoms): 6,540 to 14,084 s each on 16 vCPUs (AMD EPYC, Intel Xeon, Intel Xeon Platinum 8488C).", "DD-r²SCAN relaxation and search for lower states of the perfect supercell, in the DFT code (144 atoms): 49 s on one H200.", "DD-r²SCAN relaxation and search for lower states, in the DFT code, 3 runs (144 atoms): 47 to 59 s each on one H100.", "r²SCAN relaxation and search for lower states of the perfect supercell, in the DFT code (144 atoms): 147 s on 8 vCPUs (AMD EPYC).", "r²SCAN relaxation and search for lower states, in the DFT code, 3 runs (144 atoms): 240 to 356 s each on 8 vCPUs (Intel Xeon)."]}